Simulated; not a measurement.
{"formula": "CuAu2F8", "space_group": "P2_1/c", "property": "effective masses", "method": {"name": "r²SCAN without spin–orbit coupling or phonons, as the bare bands' conductivity masses, averaged over each edge's carriers at 300 K", "program": "The DFT code and BoltzTraP2 26.3.1", "known_error": "We have no test on magnets or on bands as narrow as its electrons' and holes', whose masses depend strongly on the functional, and whose real carriers often hop as small polarons."}, "notes": ["A carrier's mass is the harmonic mean over directions.", "The distance to the next band is the least at one k-point, among the states within 0.1 eV of the edge.", "A density-of-states mass is that of one band with both spins which would hold as many carriers.", "The moments are held in their order, which a real crystal may have lost at 300 K. Another order, even of nearly the same energy, can halve or double a heavy mass.", "Coordinates of k are in the reciprocal axes of the conventional cell.", "The remaining notes are on the crystal's structure and ground state.", "r²SCAN can choose the wrong magnetic order, or give one to a crystal that really has none."], "caution": "Some of these results are doubtful; see the notes after them.", "structure": {"cell": {"a": 5.31, "b": 10.902, "c": 7.626, "beta": 136.75}, "sites": [["Cu", "2a", 0, 0, 0], ["Au", "4e", 0.2328, 0.1828, 0.7615], ["F", "4e", 0.082, 0.0273, 0.7944], ["F", "4e", 0.0829, 0.726, 0.2478], ["F", "4e", 0.3722, 0.1626, 0.2281], ["F", "4e", 0.4506, 0.5909, 0.7426]], "relaxed_in": "r²SCAN", "starting_structure": "a guess, made by putting other elements into another crystal's structure, and relaxing or resizing it with learned potentials"}, "values": {"electron_mass_mₑ": 10, "electron_masses_by_direction_mₑ": {"at 2° from a": 4.2, "at 2° from the normal to the ab plane": 38, "along b": 46}, "electron_density_of_states_mass_mₑ": 9.2, "effective_density_of_conduction_states_at_300_K_per_cm3": 7e+20, "conduction_bottom_at": "zone-boundary point k = (0, 0, 0.5)", "distance_to_the_next_conduction_band_of_its_spin_eV": 0.0, "distance_to_the_conduction_bottom_of_the_other_spin_eV": 0.72, "hole_mass_mₑ": 15, "hole_masses_by_direction_mₑ": {"along b": 7.7, "at 14° from a": 26, "at 14° from the normal to the ab plane": 29}, "hole_density_of_states_mass_mₑ": 7.4, "effective_density_of_valence_states_at_300_K_per_cm3": 5.1e+20, "valence_top_at": "zone-boundary point k = (0.5, 0, −1)", "distance_to_the_next_valence_band_of_its_spin_eV": 0.0, "distance_to_the_valence_top_of_the_other_spin_eV": 0.62}, "ground_state": {"method": "r²SCAN", "program": "dft", "energy_above_hull_meV_per_atom": 0, "magnetic_order": "ferromagnetic"}, "notes_on_the_results": {"notes": ["Two bands of one spin meet at the conduction bottom.", "The gap of these bands, 1.01 eV, is well under HSE06's, 3.80, but HSE06 can overstate the gaps of such compounds, so either may be the nearer.", "The remaining notes are on the crystal's structure and ground state.", "Without a U, the gap in r²SCAN of a compound with moments on an open d shell can be several times too narrow."]}, "run_times": {"this_property": ["r²SCAN single point with band energies, 6 runs (22 atoms, 128 k-points, spin-polarised): from 27 s (bands at 1 k-point) to 93 s (bands at 293 k-points) on 16 vCPUs (AMD EPYC), summing to 5.7 min.", "BoltzTraP2, band interpolation and Boltzmann transport (22 atoms, 4 bands, 372 irreducible k-points): 4 s on 4 vCPUs (AMD EPYC).", "Together these used 91 vCPU-minutes."]}}